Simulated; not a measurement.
{"material": "Cmcm TiSi₂(010) on P6₃mc InN(10-10)", "family": "metals on semiconductors and insulators", "design": {"substrate": "InN", "film": "TiSi2 Cmcm", "fit": 1}, "method": "One abrupt interface between two stoichiometric slabs in vacuum, at 0 K, with the film strained to the substrate. Indices are on the axes of each space group's standard setting. Each crystal was relaxed beforehand in r²SCAN+rVV10 in VASP. The learned potential PET-MAD ranked its faces and endings, and with D3 chose the arrangement, and but for magnetic metals and some other magnets set the film's thinning and inner displacements and each slab's far face, which DFT holds as they are. r²SCAN+rVV10 in our DFT code (PAW, 480 eV, dipole correction) relaxed up to 6 Å on each side of the interface, and the same atoms of each slab alone, for up to three pairs of endings. The values are those of the pair with the highest work of separation less the cost of its two cuts, which is the potential's less what the bare slabs gain in DFT. Band edges are those of the unstrained bulk crystals in HSE06, plus any spin–orbit shift from r²SCAN in VASP, lined up by the atoms' potentials in each slab's middle, and followed to the interface along any field there.", "check_against_measurements": {"summary": "The barriers were compared with published measurements on 249 pairs, whatever face was measured and with a pair's two barriers related by its measured gap, and were 0.45 eV off for electrons and 0.53 for holes (root mean square), with the largest misses on wide gaps. Their differences between two substrates under one metal beat predicting none, though for electrons only narrowly without the gaps of over 5 eV, but those between two metals on one substrate didn't: they were 0.44 eV off against 0.38, though 70% of those measured at 0.2 eV or more had the right sign. The works were compared with those of 62 pairs, mostly from liquid drops on ceramics or glass and then raised by 28% (the median by which the solid metals' calculated surface energies exceed their liquids' measured surface tensions), and were 0.76 J/m² too high on average, most of all on nitrides, SiC and diamond, and their differences were worse than predicting none (1.04 against 0.54 J/m²). The dipole is unchecked. Where two metals' barriers were calculated to differ by 0.65 eV or more, the measured difference was typically a third of that, so a ranking of metals is the calculation's, and may not hold in real contacts. The 25 electron barriers that were calculated at 0.6 eV or less, with 1.5 eV or more for holes, were 0.5 eV too low on average. About a fifth of the library was added after this comparison: most of its magnets, ordered alloys and semimetals, every crystal of over 24 atoms, and those with Pr, Nd or a noble gas. Eleven electron barriers with those metals, seven of them Cr's, were then 0.77 eV off, or 0.43 without Cr on BN, which was 2.2 eV too low. Three more were stopped unfinished.", "properties": {"electron barrier": {"bar": "missed, with an error in a change of substrate of 0.63 eV, against a bar of 0.40 and 1.31 for predicting no change", "least_change_taken_as_resolved": "0.65 eV"}, "hole barrier": {"bar": "missed, with an error in a change of substrate of 0.80 eV, against a bar of 0.40 and 1.71 for predicting no change", "least_change_taken_as_resolved": "0.8 eV"}}, "failed": {"a barrier's change between two metals on one substrate": "an error of 0.44 eV, against a bar of 0.40 and 0.38 for predicting no change", "work of separation": "an error in a change of 1.04 J/m², against a bar of 0.45 and 0.54 for predicting no change"}}, "known_limit": "Against measurements of liquid metals on crystals with a gap, this method's works of separation did worse than predicting no change. They are those of ideal, clean faces, and can be many times the measured ones, above all on diamond, SiC and nitrides.", "warnings": ["Nothing tests how far the two crystals would react in time, or whether this interface could be grown. Other faces, endings or oxygen contents can give very different values."], "caution": "Some of these results are doubtful; see the notes after them.", "substrate": {"formula": "InN", "space_group": "P6_3mc", "lattice_lengths_A": [3.54, 3.54, 5.723], "face": "(10-10)", "cells_in_the_ending": 1, "outer_planes_before_relaxing": "InN, InN at 1.0 Å", "on_the_relaxed_bare_face": "each element's outermost atom lies at a depth of 0.0 Å for N and 0.3 Å for In", "hse06_gap_eV": 0.68, "r2scan_rvv10_gap_without_spin_orbit_coupling_eV": 0.04, "spin_orbit_coupling_included": true, "bare_ionisation_energy_eV": 5.89, "bare_electron_affinity_eV": 5.21}, "film": {"formula": "TiSi2", "space_group": "Cmcm", "lattice_lengths_A": [3.522, 13.501, 3.563], "face": "(010)", "cells_in_the_ending": 1, "outer_planes_before_relaxing": "Ti, Si at 0.6 Å, Si at 2.2 Å, Ti at 2.8 Å", "on_the_relaxed_bare_face": "each element's outermost atom lies at a depth of 0.0 Å for Ti and 0.2 Å for Si", "note": "The lattice lengths are the unstrained crystal's, and the bare levels the strained film's.", "bare_work_function_eV": 3.69}, "fit": "5 cells of TiSi₂(010) on 3 of InN(10-10), with [001] along [1-210], in 60.8 Å² and 156 atoms; the film is strained by −0.7% and −2.5% in the plane and +1.1% along its normal", "values": {"electron_barrier_eV": -0.76, "hole_barrier_eV": 1.44, "work_of_separation_J_per_m2": 2.68, "shortest_distance_across_A": 1.92, "interface_dipole_eV": -0.77}, "standard_errors": {"electron_barrier_eV": 0.76, "hole_barrier_eV": 0.76, "interface_dipole_eV": 0.76}, "definitions": {"electron_barrier_eV": "The substrate's conduction edge less the Fermi level.", "hole_barrier_eV": "The Fermi level less the substrate's valence edge.", "work_of_separation_J_per_m2": "The energy to part the interface into two relaxed slabs, with the film still strained.", "shortest_distance_across_A": "The shortest distance between an atom of the substrate and one of the film.", "interface_dipole_eV": "How far joining raises the film's levels against the substrate's, from where a common vacuum level puts them.", "standard_errors": "Rough allowances for tied endings, a field in a slab, charge in r²SCAN's bands or a semimetal's gap on the k-mesh. They aren't statistical, and leave out the method's own error."}, "search": ["the learned potential PET-MAD, with D3's dispersion, relaxed 30 placings of 3 pairs of endings, and has a work of separation of 2.66 J/m² for this one", "InN ends, before relaxing and in one cell of its face, in InN, InN at 1.0 Å", "TiSi₂ ends, before relaxing and in one cell of its face, in Ti, Si at 0.6 Å, Si at 2.2 Å, Ti at 2.8 Å"], "other_endings": ["in the same DFT with TiSi₂ ending in Si, Ti at 0.6 Å, Si₂ at 2.6 Å, which ranks 0.18 J/m² behind: electron barrier −0.77 eV, hole barrier 1.46 eV, dipole −0.17 eV and work of separation 2.31 J/m², with a bare work function of 4.26 eV for TiSi₂ and Si–N nearest across (its joined cell's furthest atom, of Si, moved 1.50 Å; less sure, for charge in r²SCAN's own bands, a negative barrier, a rearranged joined cell and the start of a reaction or of mixing)", "in the same DFT with TiSi₂ ending in Si₂, Ti at 2.0 Å, Si at 2.6 Å, which ranks 0.43 J/m² behind: electron barrier −0.84 eV, hole barrier 1.53 eV, dipole +0.92 eV and work of separation 2.25 J/m², with a bare work function of 5.29 eV for TiSi₂ and Si–N nearest across (its joined cell's furthest atom, of Si, moved 0.72 Å; less sure, for charge in r²SCAN's own bands and a negative barrier)"], "bonding": "shortest distance across 1.92 Å (Ti–N, the film's atom first); contacts within 1.17 times their covalent radii and 0.7 Å of both atoms' shortest: Ti–N 4.9 per nm² at 1.92–1.99 Å, Ti–In 3.3 per nm² at 2.66–2.75 Å", "structure": {"cell_A": [[3.54, 0.0, 0.0], [0.0, 17.169, 0.0], [0.0, 0.0, 50.4]], "symbols": "In N In N In N In N In N In N In N In N In N In N In N In N In N In N In N In N In N In N In N In N In N In N In N In N In N In N In N In N In N In N In N In N In N In N In N In N In N In N In N In N In N In N In N In N In N In N In N In N Si Si Ti Si Si Ti Si Si Ti Si Si Ti Si Si Ti Si Si Ti Si Si Ti Si Si Ti Si Si Ti Si Si Ti Si Si Ti Si Si Ti Si Si Ti Si Si Ti Si Si Ti Si Si Ti Si Si Ti Si Si Ti Si Si Ti Si Si Ti", "substrate_atoms": 96, "positions_from_the_learned_potential_A": [[1.77, 17.0, 7.29], [1.77, 3.54, 7.0], [3.54, 2.88, 7.94], [3.54, 0.72, 8.02], [3.54, 17.16, 10.12], [3.54, 3.56, 10.05], [1.77, 2.89, 11.07], [1.77, 0.71, 11.08], [1.77, 0.01, 13.13], [1.77, 3.57, 13.13], [0.0, 2.87, 14.15], [0.0, 0.7, 14.15], [3.54, 0.01, 16.19], [3.54, 3.57, 16.19], [1.77, 2.87, 17.21], [1.77, 0.7, 17.21], [1.77, 0.01, 19.26], [1.77, 3.57, 19.26], [0.0, 2.87, 20.28], [0.0, 0.7, 20.28], [3.54, 0.01, 22.32], [3.54, 3.57, 22.32], [1.77, 2.87, 23.35], [1.77, 0.7, 23.35], [1.77, 0.01, 25.4], [1.77, 3.59, 25.37], [0.0, 2.89, 26.35], [0.0, 0.72, 26.48], [0.01, 17.13, 28.48], [3.54, 3.64, 28.32], [1.77, 3.22, 29.51], [1.78, 17.05, 29.75], [1.77, 5.55, 7.29], [1.77, 9.26, 7.0], [3.54, 8.6, 7.94], [3.54, 6.45, 8.02], [3.54, 5.71, 10.12], [3.54, 9.28, 10.05], [1.77, 8.61, 11.07], [1.77, 6.44, 11.08], [1.77, 5.73, 13.13], [1.77, 9.29, 13.13], [0.0, 8.6, 14.15], [0.0, 6.43, 14.15], [3.54, 5.73, 16.19], [3.54, 9.29, 16.19], [1.77, 8.6, 17.21], [1.77, 6.43, 17.21], [1.77, 5.73, 19.26], [1.77, 9.29, 19.26], [0.0, 8.6, 20.28], [0.0, 6.43, 20.28], [3.54, 5.73, 22.32], [3.54, 9.29, 22.32], [1.77, 8.6, 23.35], [1.77, 6.43, 23.35], [1.77, 5.76, 25.38], [1.77, 9.31, 25.38], [0.0, 8.66, 26.4], [0.0, 6.49, 26.41], [0.0, 5.79, 28.4], [0.01, 9.32, 28.45], [1.78, 8.62, 29.54], [1.77, 6.32, 29.55], [1.77, 11.27, 7.29], [1.77, 14.98, 7.0], [3.54, 14.33, 7.94], [3.54, 12.17, 8.02], [3.54, 11.44, 10.12], [3.54, 15.0, 10.05], [1.77, 14.33, 11.07], [1.77, 12.16, 11.08], [1.77, 11.46, 13.13], [1.77, 15.01, 13.13], [0.0, 14.32, 14.15], [0.0, 12.15, 14.15], [3.54, 11.46, 16.19], [3.54, 15.01, 16.19], [1.77, 14.32, 17.21], [1.77, 12.15, 17.21], [1.77, 11.46, 19.26], [1.77, 15.01, 19.26], [0.0, 14.32, 20.28], [0.0, 12.15, 20.28], [3.54, 11.46, 22.32], [3.54, 15.01, 22.32], [1.77, 14.32, 23.35], [1.77, 12.15, 23.35], [1.77, 11.46, 25.4], [1.77, 15.01, 25.37], [0.0, 14.26, 26.31], [0.0, 12.1, 26.51], [0.01, 11.51, 28.61], [0.01, 14.97, 28.28], [1.78, 14.57, 29.36], [1.78, 12.3, 29.71], [0.0, 16.46, 43.4], [1.77, 1.01, 43.37], [0.0, 1.01, 41.34], [1.77, 16.46, 40.82], [0.01, 2.73, 39.21], [1.78, 1.01, 38.56], [0.01, 1.0, 36.59], [1.78, 16.45, 36.56], [0.01, 16.4, 34.58], [1.78, 0.96, 34.05], [0.01, 1.0, 32.44], [1.78, 2.72, 32.13], [0.0, 2.73, 43.4], [1.77, 4.44, 43.37], [0.0, 4.44, 41.34], [1.77, 2.73, 40.82], [0.01, 6.16, 39.21], [1.78, 4.45, 38.56], [0.01, 4.46, 36.61], [1.78, 2.73, 36.56], [0.01, 2.76, 34.62], [1.78, 4.53, 33.93], [0.01, 4.51, 32.25], [1.78, 6.22, 31.5], [0.0, 6.16, 43.4], [1.77, 7.88, 43.37], [0.0, 7.88, 41.34], [1.77, 6.16, 40.82], [0.01, 9.6, 39.21], [1.78, 7.88, 38.56], [0.01, 7.88, 36.62], [1.78, 6.17, 36.59], [0.01, 6.18, 34.64], [1.78, 7.82, 33.92], [0.01, 7.89, 32.26], [1.78, 9.64, 32.11], [0.0, 9.6, 43.4], [1.77, 11.31, 43.37], [0.0, 11.31, 41.34], [1.77, 9.59, 40.82], [0.01, 13.03, 39.21], [1.78, 11.31, 38.56], [0.01, 11.33, 36.61], [1.78, 9.6, 36.58], [0.01, 9.57, 34.64], [1.78, 11.35, 34.1], [0.01, 11.32, 32.51], [1.78, 12.83, 31.58], [0.0, 13.03, 43.4], [1.77, 14.74, 43.37], [0.0, 14.74, 41.34], [1.77, 13.03, 40.82], [0.01, 16.46, 39.21], [1.78, 14.75, 38.56], [0.01, 14.75, 36.59], [1.78, 13.04, 36.57], [0.01, 13.08, 34.59], [1.78, 14.73, 33.71], [0.01, 14.7, 32.06], [1.78, 16.57, 31.57]], "relaxed_positions_A": [[1.77, 17.0, 7.29], [1.77, 3.54, 7.0], [3.54, 2.88, 7.94], [3.54, 0.72, 8.02], [3.54, 17.16, 10.12], [3.54, 3.56, 10.05], [1.77, 2.89, 11.07], [1.77, 0.71, 11.08], [1.77, 0.01, 13.13], [1.77, 3.57, 13.13], [0.0, 2.87, 14.15], [0.0, 0.7, 14.15], [3.54, 0.01, 16.19], [3.54, 3.57, 16.19], [1.77, 2.87, 17.21], [1.77, 0.7, 17.21], [1.77, 0.01, 19.26], [1.77, 3.57, 19.26], [0.0, 2.87, 20.28], [0.0, 0.7, 20.28], [3.54, 0.01, 22.32], [3.54, 3.57, 22.32], [1.77, 2.87, 23.35], [1.77, 0.7, 23.35], [1.77, 0.01, 25.42], [1.77, 3.6, 25.36], [0.0, 2.87, 26.31], [0.0, 0.72, 26.49], [0.0, 17.28, 28.58], [3.54, 3.58, 28.31], [1.77, 3.09, 29.43], [1.77, 17.7, 29.84], [1.77, 5.55, 7.29], [1.77, 9.26, 7.0], [3.54, 8.6, 7.94], [3.54, 6.45, 8.02], [3.54, 5.71, 10.12], [3.54, 9.28, 10.05], [1.77, 8.61, 11.07], [1.77, 6.44, 11.08], [1.77, 5.73, 13.13], [1.77, 9.29, 13.13], [0.0, 8.6, 14.15], [0.0, 6.43, 14.15], [3.54, 5.73, 16.19], [3.54, 9.29, 16.19], [1.77, 8.6, 17.21], [1.77, 6.43, 17.21], [1.77, 5.73, 19.26], [1.77, 9.29, 19.26], [0.0, 8.6, 20.28], [0.0, 6.43, 20.28], [3.54, 5.73, 22.32], [3.54, 9.29, 22.32], [1.77, 8.6, 23.35], [1.77, 6.43, 23.35], [1.77, 5.77, 25.38], [1.77, 9.32, 25.38], [0.0, 8.66, 26.4], [0.0, 6.48, 26.41], [0.0, 5.73, 28.4], [0.0, 9.31, 28.45], [1.77, 8.58, 29.51], [1.77, 6.31, 29.51], [1.77, 11.27, 7.29], [1.77, 14.98, 7.0], [3.54, 14.33, 7.94], [3.54, 12.17, 8.02], [3.54, 11.44, 10.12], [3.54, 15.0, 10.05], [1.77, 14.33, 11.07], [1.77, 12.16, 11.08], [1.77, 11.46, 13.13], [1.77, 15.01, 13.13], [0.0, 14.32, 14.15], [0.0, 12.15, 14.15], [3.54, 11.46, 16.19], [3.54, 15.01, 16.19], [1.77, 14.32, 17.21], [1.77, 12.15, 17.21], [1.77, 11.46, 19.26], [1.77, 15.01, 19.26], [0.0, 14.32, 20.28], [0.0, 12.15, 20.28], [3.54, 11.46, 22.32], [3.54, 15.01, 22.32], [1.77, 14.32, 23.35], [1.77, 12.15, 23.35], [1.77, 11.48, 25.42], [1.77, 15.02, 25.37], [0.0, 14.31, 26.36], [0.0, 12.15, 26.52], [0.0, 11.5, 28.62], [0.0, 15.12, 28.32], [1.77, 14.55, 29.38], [1.77, 12.29, 29.69], [0.0, 16.42, 43.45], [1.77, 0.96, 43.43], [0.0, 0.96, 41.4], [1.77, 16.42, 40.87], [0.0, 2.68, 39.26], [1.78, 0.97, 38.62], [0.01, 0.96, 36.64], [1.78, 16.4, 36.61], [0.0, 16.36, 34.64], [1.78, 0.92, 34.14], [0.0, 0.92, 32.61], [1.77, 2.53, 32.03], [0.0, 2.68, 43.45], [1.77, 4.4, 43.43], [0.0, 4.4, 41.4], [1.77, 2.68, 40.87], [0.0, 6.12, 39.26], [1.78, 4.4, 38.62], [0.01, 4.41, 36.63], [1.78, 2.69, 36.6], [0.0, 2.71, 34.63], [1.78, 4.44, 33.8], [0.0, 4.34, 32.11], [1.77, 6.15, 31.43], [0.0, 6.12, 43.45], [1.77, 7.83, 43.43], [0.0, 7.83, 41.4], [1.77, 6.11, 40.87], [0.0, 9.55, 39.26], [1.78, 7.83, 38.62], [0.01, 7.82, 36.63], [1.78, 6.11, 36.6], [0.0, 6.11, 34.63], [1.78, 7.79, 33.88], [0.0, 7.86, 32.24], [1.78, 9.63, 32.06], [0.0, 9.55, 43.45], [1.77, 11.26, 43.43], [0.0, 11.26, 41.4], [1.77, 9.55, 40.87], [0.0, 12.98, 39.26], [1.78, 11.27, 38.62], [0.01, 11.28, 36.64], [1.78, 9.55, 36.6], [0.01, 9.54, 34.64], [1.78, 11.31, 34.1], [0.0, 11.3, 32.53], [1.77, 12.85, 31.58], [0.0, 12.98, 43.45], [1.77, 14.7, 43.43], [0.0, 14.7, 41.4], [1.77, 12.98, 40.87], [0.0, 16.42, 39.26], [1.78, 14.7, 38.62], [0.01, 14.7, 36.64], [1.78, 13.0, 36.6], [0.0, 13.03, 34.63], [1.78, 14.71, 33.63], [0.0, 14.74, 31.94], [1.77, 16.64, 31.53]], "largest_force_eV_per_A": 0.074}, "notes_on_the_results": {"warnings": ["r²SCAN all but closes InN's gap, so its edges are less sure.", "The Fermi level has reached r²SCAN's own conduction band, whose carriers hold it back, so the barriers are less sure. The edges are read just behind the relaxed atoms.", "A negative barrier's size isn't reliable, since the edges were corrected after the charge had settled, and the k-mesh misses the band's extremum. It means that there is little or no barrier, and that the other is about the gap."]}, "run_times": ["structure search with the learned potential PET-MAD and D3 (156 atoms): 243 s on 16 vCPUs (AMD EPYC).", "r²SCAN+rVV10 potentials and edges of a bulk crystal in our DFT code (4 atoms): 4 s on 16 vCPUs (AMD EPYC).", "HSE06 band edges of a bulk crystal in our DFT code (4 atoms): 6 s on 16 vCPUs (AMD EPYC).", "r²SCAN+rVV10 relaxation of a slab in our DFT code, 7 runs (60 to 156 atoms): 119 to 1,807 s each on 16 vCPUs (AMD EPYC, Intel Xeon).", "r²SCAN+rVV10 single point of a slab in our DFT code, 7 runs (60 to 156 atoms): 32 to 601 s each on 16 vCPUs (AMD EPYC, Intel Xeon)."]}